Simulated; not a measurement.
{"material": "P4₁2₁2 TeO₂(101) on R-3c CaCO₃(0001)", "family": "junctions of semiconductors and insulators", "design": {"substrate": "CaCO3", "film": "TeO2", "fit": 1}, "method": "One abrupt interface between two stoichiometric slabs in vacuum, at 0 K, with the film strained to the substrate. Indices are on the axes of each space group's standard setting. Each crystal was relaxed beforehand in r²SCAN+rVV10 in VASP. The learned potential PET-MAD ranked its faces and endings, and with D3 chose the arrangement, and but for magnetic metals and some other magnets set the film's thinning and inner displacements and each slab's far face, which DFT holds as they are. r²SCAN+rVV10 in our DFT code (PAW, 480 eV, dipole correction) relaxed up to 6 Å on each side of the interface, and the same atoms of each slab alone, for up to three pairs of endings. The values are those of the pair with the highest work of separation less the cost of its two cuts, which is the potential's less what the bare slabs gain in DFT. Band edges are those of the unstrained bulk crystals in HSE06, plus any spin–orbit shift from r²SCAN in VASP, lined up by the atoms' potentials in each slab's middle, and followed to the interface along any field there.", "check_against_measurements": {"summary": "The valence offsets were compared with published measurements on 103 pairs, whatever face was measured, and the conduction offsets on 40, many of them derived from measured gaps. They were 0.91 and 0.93 eV off (root mean square). Half of the valence offsets were within 0.38 eV, but 19 missed by over 1 eV, and the worst by 3.9 eV. Sorted afterwards, those with a face that is said to be made neutral by a partly filled plane, or with a warning of a field, did no better than predicting no change, and those with a gap of over 6 eV were about 1.2 eV off. The work and the dipole are unchecked. About a fifth of the library was added after this comparison: most of its magnets, ordered alloys and semimetals, every crystal of over 24 atoms, and those with Pr, Nd or a noble gas.", "properties": {"valence offset": {"bar": "missed, with a mean error in a change of 0.92 eV, against a bar of 0.35 and 1.76 for predicting no change", "least_change_taken_as_resolved": "0.95 eV"}, "conduction offset": {"bar": "missed, with a mean error in a change of 0.70 eV, against a bar of 0.35 and 1.42 for predicting no change", "least_change_taken_as_resolved": "0.95 eV"}}}, "known_limit": "Our DFT code often warns that a k-mesh, which is shifted off Γ, lacks the crystal's symmetry. For 107 bulk crystals with that warning, the HSE06 gaps were within 0.1 eV of VASP's. Its effect on the slabs is untested.", "warnings": ["Nothing tests how far the two crystals would react in time, or whether this interface could be grown. Other faces, endings or oxygen contents can give very different values."], "caution": "Some of these results are doubtful; see the notes after them.", "substrate": {"formula": "CaCO3", "space_group": "R-3c", "lattice_lengths_A": [5.006, 5.006, 16.782], "face": "(0001)", "cells_in_the_ending": 2, "outer_planes_before_relaxing": "Ca, C₂O₆ at 1.4 Å, Ca₂ at 2.8 Å", "on_the_relaxed_bare_face": "each element's outermost atom lies at a depth of 0.0 Å for Ca, 0.1 Å for O and 0.4 Å for C", "hse06_gap_eV": 7.13, "r2scan_rvv10_gap_without_spin_orbit_coupling_eV": 5.76, "spin_orbit_coupling_included": false, "bare_ionisation_energy_eV": 5.82, "bare_electron_affinity_eV": -1.31}, "film": {"formula": "TeO2", "space_group": "P4_12_12", "lattice_lengths_A": [4.776, 4.776, 7.6], "face": "(101)", "cells_in_the_ending": 1, "outer_planes_before_relaxing": "TeO₂, TeO at 0.9 Å, O at 1.2 Å, TeO at 1.7 Å", "on_the_relaxed_bare_face": "each element's outermost atom lies at a depth of 0.0 Å for O and 0.0 Å for Te", "note": "The lattice lengths are the unstrained crystal's, and the bare levels the strained film's.", "hse06_gap_eV": 4.13, "r2scan_rvv10_gap_without_spin_orbit_coupling_eV": 3.46, "spin_orbit_coupling_included": true, "bare_ionisation_energy_eV": 6.97, "bare_electron_affinity_eV": 2.85}, "fit": "1 cell of TeO₂(101) on 2 of CaCO₃(0001), with [010] along [11-20], in 43.4 Å² and 130 atoms; the film is strained by +4.8% and −3.4% in the plane and −1.9% along its normal", "values": {"valence_offset_eV": -0.19, "conduction_offset_eV": -3.19, "work_of_separation_J_per_m2": 1.01, "shortest_distance_across_A": 2.25, "interface_dipole_eV": 0.97, "alignment": "staggered (type II), with the lower conduction edge in TeO₂ and the higher valence edge in CaCO₃"}, "standard_errors": {}, "definitions": {"valence_offset_eV": "The film's valence edge less the substrate's.", "conduction_offset_eV": "The film's conduction edge less the substrate's.", "work_of_separation_J_per_m2": "The energy to part the interface into two relaxed slabs, with the film still strained.", "shortest_distance_across_A": "The shortest distance between an atom of the substrate and one of the film.", "interface_dipole_eV": "How far joining raises the film's levels against the substrate's, from where a common vacuum level puts them."}, "search": ["the learned potential PET-MAD, with D3's dispersion, relaxed 64 placings of 2 pairs of endings, and has a work of separation of 1.06 J/m² for this one", "CaCO₃(0001) is made neutral by a partly filled outer plane, and ends, before relaxing and in 2 cells of its face, in Ca, C₂O₆ at 1.4 Å, Ca₂ at 2.8 Å", "TeO₂ ends, before relaxing and in one cell of its face, in TeO₂, TeO at 0.9 Å, O at 1.2 Å, TeO at 1.7 Å", "TeO₂ is chiral, and the search may have laid it in either hand"], "other_endings": ["in the same DFT with CaCO₃ ending in CO₃, Ca₂ at 1.4 Å, C₂O₆ at 2.8 Å, which ranks 0.38 J/m² behind: valence offset −0.17 eV, conduction offset −3.18 eV, dipole −0.67 eV and work of separation 0.53 J/m², with a bare ionisation energy of 7.47 eV for CaCO₃ and O–Ca nearest across (its joined cell's furthest atom, of O, moved 1.39 Å; less sure, for a rearranged joined cell)"], "bonding": "shortest distance across 2.25 Å (Te–O, the film's atom first); contacts within 1.17 times their covalent radii and 0.7 Å of both atoms' shortest: Te–O 2.3 per nm² at 2.25 Å, O–Ca 6.9 per nm² at 2.35–2.78 Å", "structure": {"cell_A": [[-2.503, 4.336, 0.0], [-7.51, -4.336, 0.0], [0.0, 0.0, 51.84]], "symbols": "Ca C O O O C O O O Ca Ca C O O O C O O O Ca Ca C O O O C O O O Ca Ca C O O O C O O O Ca Ca C O O O C O O O Ca Ca C O O O C O O O Ca Ca C O O O C O O O Ca Te O O O Te O O Te O O O Te Te O O O Te O O Te O O O Te Te O O O Te O O Te O O O Te Te O O O Te O O Te O O O Te Te O O O Te O O Te O O O Te", "substrate_atoms": 70, "positions_from_the_learned_potential_A": [[-2.51, -1.34, 6.79], [-7.14, 1.37, 7.28], [-3.46, 0.59, 7.42], [-5.98, 0.97, 6.83], [-2.8, 2.7, 7.37], [-2.48, 1.45, 7.39], [-7.89, 0.55, 7.89], [-1.29, 1.03, 7.31], [-4.88, -1.71, 7.15], [-5.26, -0.14, 8.75], [-9.86, 0.07, 8.82], [-7.52, -1.47, 10.34], [-1.87, -0.38, 10.16], [-8.8, -1.45, 10.26], [-4.36, 1.72, 10.11], [-5.0, 2.84, 10.1], [-6.85, -0.39, 10.43], [-3.79, -1.52, 10.03], [-6.9, -2.6, 10.33], [-2.5, 1.45, 11.62], [-7.51, 1.45, 11.62], [-5.01, -0.0, 13.01], [-3.15, 3.22, 13.01], [-3.72, -0.0, 13.01], [-8.16, -3.22, 13.01], [-10.01, -0.0, 13.01], [-5.65, -1.12, 13.01], [-8.72, -0.0, 13.01], [-5.65, 1.12, 13.01], [-5.01, 2.89, 14.41], [-7.51, -1.45, 14.41], [-7.51, 1.45, 15.81], [-1.86, 2.56, 15.81], [-6.3, -2.89, 15.81], [-1.86, 0.33, 15.81], [-2.5, 1.45, 15.81], [-4.36, -1.77, 15.81], [-3.79, 1.45, 15.81], [-6.86, 0.33, 15.81], [-10.01, -0.0, 17.21], [-5.01, -0.0, 17.21], [-5.01, 2.89, 18.61], [-8.16, -2.56, 18.61], [-3.72, 2.89, 18.61], [-8.16, -0.33, 18.61], [-7.51, -1.45, 18.61], [-5.65, 1.77, 18.61], [-6.22, -1.45, 18.61], [-3.15, -0.33, 18.61], [-2.48, 1.47, 20.04], [-7.53, 1.42, 20.03], [-5.01, -0.04, 21.4], [-6.94, -3.18, 21.34], [-6.29, -0.03, 21.4], [-9.39, -1.07, 21.49], [-0.03, 0.03, 21.43], [-4.35, 1.07, 21.4], [-1.32, 0.01, 21.44], [-4.37, -1.15, 21.41], [-7.5, -1.43, 22.92], [-5.0, 2.84, 22.75], [-2.51, 1.42, 24.36], [-8.26, 0.54, 23.91], [-1.3, 1.69, 24.43], [-5.64, -1.62, 24.35], [-5.07, -2.78, 24.13], [-2.97, 0.24, 24.18], [-6.27, 1.51, 24.11], [-3.45, 2.35, 24.54], [-4.91, 0.26, 25.49], [-1.87, 1.83, 45.03], [-7.98, -0.89, 44.88], [-3.1, 0.29, 45.05], [-5.26, -1.43, 44.55], [-3.4, -1.58, 44.32], [-0.59, 0.95, 43.96], [-2.97, 2.55, 43.57], [-6.85, -0.89, 43.36], [-6.14, 0.86, 43.24], [-8.57, 0.17, 42.41], [-3.09, -0.95, 42.55], [-2.85, 4.02, 42.28], [-4.09, 0.43, 41.21], [-2.19, 2.41, 41.08], [-5.39, -0.9, 40.96], [-7.23, -2.75, 40.38], [-5.32, -2.91, 40.2], [-2.76, -0.13, 39.94], [-5.1, 1.37, 39.6], [-1.39, 2.25, 39.35], [-8.15, -0.33, 39.14], [-3.14, 3.32, 38.61], [-5.07, -2.08, 38.52], [-4.95, 2.84, 38.39], [-6.17, -0.73, 37.22], [-4.27, 1.22, 37.1], [-7.43, -2.14, 37.07], [-1.81, 0.43, 36.43], [-7.45, -4.13, 36.23], [-4.88, -1.35, 35.97], [-7.23, 0.14, 35.63], [-3.52, 1.03, 35.38], [-2.76, 2.77, 35.17], [-5.26, 2.09, 34.64], [-7.2, -3.31, 34.56], [-7.07, 1.62, 34.42], [-8.3, -1.96, 33.25], [-6.4, -0.01, 33.13], [-2.05, 0.97, 33.1], [-3.93, -0.79, 32.46], [-2.07, -1.03, 32.26], [-7.01, -2.58, 32.0], [-9.35, -1.08, 31.66], [-5.64, -0.17, 31.41], [-4.81, 1.54, 31.18], [-7.35, 0.89, 30.74], [-1.84, -0.19, 30.57], [-9.13, 0.38, 30.43], [-2.8, 1.1, 29.23], [-8.31, -1.18, 29.13], [-4.16, -0.19, 29.05], [-5.9, -2.16, 28.38], [-4.02, -2.17, 28.26], [-1.4, 0.38, 28.16], [-3.59, 1.9, 27.31], [-7.63, -1.32, 27.35], [-6.65, 0.28, 27.13], [-9.29, -0.33, 26.68], [-3.64, -1.36, 26.63], [-3.62, 3.61, 26.44]], "relaxed_positions_A": [[-2.51, -1.34, 6.79], [-7.14, 1.37, 7.28], [-3.46, 0.59, 7.42], [-5.98, 0.97, 6.83], [-2.8, 2.7, 7.37], [-2.48, 1.45, 7.39], [-7.89, 0.55, 7.89], [-1.29, 1.03, 7.31], [-4.88, -1.71, 7.15], [-5.26, -0.14, 8.75], [-9.86, 0.07, 8.82], [-7.52, -1.47, 10.34], [-1.87, -0.38, 10.16], [-8.8, -1.45, 10.26], [-4.36, 1.72, 10.11], [-5.0, 2.84, 10.1], [-6.85, -0.39, 10.43], [-3.79, -1.52, 10.03], [-6.9, -2.6, 10.33], [-2.5, 1.45, 11.62], [-7.51, 1.45, 11.62], [-5.01, 0.0, 13.01], [-3.15, 3.22, 13.01], [-3.72, 0.0, 13.01], [-8.16, -3.22, 13.01], [-10.01, 0.0, 13.01], [-5.65, -1.12, 13.01], [-8.72, 0.0, 13.01], [-5.65, 1.12, 13.01], [-5.01, 2.89, 14.41], [-7.51, -1.45, 14.41], [-7.51, 1.45, 15.81], [-1.86, 2.56, 15.81], [-6.3, -2.89, 15.81], [-1.86, 0.33, 15.81], [-2.5, 1.45, 15.81], [-4.36, -1.77, 15.81], [-3.79, 1.45, 15.81], [-6.86, 0.33, 15.81], [-10.01, 0.0, 17.21], [-5.01, 0.0, 17.21], [-5.01, 2.89, 18.61], [-8.16, -2.56, 18.61], [-3.72, 2.89, 18.61], [-8.16, -0.33, 18.61], [-7.51, -1.45, 18.61], [-5.65, 1.77, 18.61], [-6.22, -1.45, 18.61], [-3.15, -0.33, 18.61], [-2.48, 1.47, 20.01], [-7.53, 1.43, 20.01], [-5.01, -0.04, 21.39], [-6.93, -3.18, 21.33], [-6.29, -0.02, 21.38], [-9.41, -1.08, 21.49], [-0.04, 0.04, 21.42], [-4.34, 1.06, 21.39], [-1.33, 0.03, 21.44], [-4.38, -1.16, 21.41], [-7.5, -1.43, 22.89], [-5.0, 2.84, 22.72], [-2.51, 1.41, 24.34], [-8.26, 0.52, 23.93], [-1.29, 1.69, 24.4], [-5.65, -1.62, 24.33], [-5.07, -2.78, 24.12], [-2.97, 0.22, 24.17], [-6.27, 1.51, 24.1], [-3.45, 2.33, 24.54], [-4.92, 0.26, 25.46], [-1.85, 1.84, 45.01], [-7.96, -0.88, 44.86], [-3.08, 0.3, 45.02], [-5.24, -1.43, 44.52], [-3.38, -1.58, 44.3], [-0.57, 0.95, 43.94], [-2.95, 2.55, 43.55], [-6.83, -0.88, 43.34], [-6.13, 0.87, 43.21], [-8.55, 0.17, 42.39], [-3.07, -0.94, 42.52], [-2.83, 4.03, 42.26], [-4.07, 0.43, 41.18], [-2.17, 2.41, 41.05], [-5.38, -0.89, 40.93], [-7.21, -2.74, 40.36], [-5.31, -2.9, 40.17], [-2.74, -0.12, 39.91], [-5.08, 1.38, 39.57], [-1.37, 2.26, 39.33], [-8.13, -0.33, 39.11], [-3.12, 3.32, 38.58], [-5.05, -2.08, 38.5], [-4.93, 2.85, 38.36], [-6.15, -0.73, 37.2], [-4.25, 1.22, 37.07], [-7.41, -2.13, 37.05], [-1.79, 0.44, 36.41], [-7.43, -4.13, 36.21], [-4.87, -1.35, 35.95], [-7.21, 0.15, 35.61], [-3.5, 1.03, 35.36], [-2.74, 2.78, 35.14], [-5.24, 2.09, 34.62], [-7.18, -3.3, 34.53], [-7.05, 1.62, 34.4], [-8.28, -1.96, 33.23], [-6.38, -0.01, 33.11], [-2.03, 0.97, 33.08], [-3.91, -0.79, 32.44], [-2.05, -1.02, 32.24], [-6.99, -2.58, 31.98], [-9.33, -1.08, 31.64], [-5.62, -0.16, 31.39], [-4.8, 1.54, 31.17], [-7.33, 0.87, 30.71], [-1.82, -0.18, 30.55], [-9.11, 0.38, 30.41], [-2.78, 1.09, 29.2], [-8.32, -1.19, 29.09], [-4.13, -0.21, 29.04], [-5.9, -2.16, 28.39], [-4.02, -2.17, 28.23], [-1.4, 0.39, 28.11], [-3.63, 1.9, 27.3], [-7.62, -1.34, 27.34], [-6.66, 0.27, 27.11], [-9.29, -0.38, 26.65], [-3.68, -1.36, 26.61], [-3.61, 3.59, 26.4]], "largest_force_eV_per_A": 0.11}, "notes_on_the_results": {"warnings": ["CaCO₃'s bare levels, and so the dipole, are those of its partly filled plane, and may be far from a real surface's. So may the line-up, where the crystals hardly bond."]}, "run_times": ["structure search with the learned potential PET-MAD and D3 (130 atoms): 657 s on 16 vCPUs (AMD EPYC).", "r²SCAN+rVV10 potentials and edges of a bulk crystal in our DFT code, 2 runs (10 to 12 atoms): 5 to 12 s each on 16 vCPUs (AMD EPYC, Intel Xeon).", "HSE06 band edges of a bulk crystal in our DFT code, 2 runs (10 to 12 atoms): 6 to 10 s each on 16 vCPUs (AMD EPYC).", "r²SCAN+rVV10 relaxation of a slab in our DFT code, 5 runs (60 to 130 atoms): 62 to 859 s each on 16 vCPUs (AMD EPYC, Intel Xeon).", "r²SCAN+rVV10 single point of a slab in our DFT code, 5 runs (60 to 130 atoms): 30 to 256 s each on 16 vCPUs (AMD EPYC, Intel Xeon)."]}